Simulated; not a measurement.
{"film": "amorphous In–Ga–Zn oxide (In:Ga:Zn = 10:1:1)", "defect": "one added O", "series": "Added O atoms in amorphous In–Ga–Zn oxide (In:Ga:Zn = 10:1:1), from site to site", "method": "Plane-wave PAW DFT in our DFT code, at the one k-point (¼, ¼, ¼) and at the film's own fixed lattice. r²SCAN found the structures, with the middle of a smooth cutoff at 330 eV in the searches and then at 540 eV. HSE06, DD-PBE0 and HISS are single points at those structures, at 510 eV. DD-PBE0 has 1/ε∞ = 0.25 of exact exchange, by the film's calculated ε∞, and HISS is a double range-separated hybrid. An even number of electrons was relaxed without spin, and then tested for a lower magnetic state in r²SCAN, but in the hybrids only at a peroxide's saddles with a narrow gap. \"HSE06, relaxed\" is no single point, but has each structure converged again in HSE06. At each charge DFT relaxed starting structures about the site. Where a first round of those gave a form of the wanted sort, with an even number of electrons, a learned potential proposed more. The lowest form of that sort was taken, which needn't be the lowest in the cell. Where hops were searched, it then settled, step by step, into any lower minimum that it reaches with its charge kept, either over less than 0.2 eV or, if that minimum is no hop away, by a way no higher than its lowest hop. The film wasn't annealed about it. At −2 the added O is an oxide ion like the rest, and is taken to be the one that is left over when all O are matched to the perfect film's sites by the least movement. At 0 two O are bonded, as a peroxide. The first starts lay within about 3.5 Å of the chosen O, and were followed wherever they relaxed to. The charge −1, which has one hole within 4.2 Å of the added O, was searched from their forms. A single hole counts as trapped if two atoms have at least 0.45 of its spin in r²SCAN, by Hirshfeld's moments. r²SCAN tends to spread a hole, and to distort the film too little about it. It may find none where a hybrid would, and the hybrids' single points may bind one too weakly. That, or a missed form, would make the correlation energy U too low. So a hole was also relaxed in HSE06 directly, with the metals pushed back from one O near the defect, and the spin set there. It began from r²SCAN's lowest minimum, or from the form with no hole, and r²SCAN's starts may include its result. In \"HSE06, relaxed\", levels and comparisons between sites take the lower of the two forms, unless that hole went over 4.2 Å away. Where it's over 0.1 eV the lower, those comparisons leave out the other methods' values that involve this charge, as a film's means always do. They leave out those values in every method where HSE06's hole didn't stay at the defect, and r²SCAN's lies over 0.2 eV above one that spread or went elsewhere. A hop moves the defect by over 1.5 Å, or changes which anions are bonded to each other. It keeps its charge all the way, and in r²SCAN has a barrier back of at least 0.15 eV. Ways on which the charge leaves for a band weren't aimed at, and don't count. An oxide ion often moves by pushing on the next, so any O within 3 Å of it may make that move. But where the spare's own place moves no more than 1.5 Å, it's called a rearrangement, and isn't ranked among the ion's hops. A peroxide's paths were searched without spin, so a lower one on which its two holes part would be missed. A hop's barrier is r²SCAN's highest saddle over the start, with no zero-point energy or correction for images. Where it has several, those within 0.1 eV of that one were tested too, and some lower ones, as where its prefactor is large. So was every saddle at which a peroxide's bond is over 1.6 Å long, or shared with a third O, as the hybrids raise those. Its rate adds the waiting time over any of them that lengthens the wait by a quarter or more in some method. An untested one may still be the slowest. A rate is along that one way, and counts no time in any minimum but the start. A hop's end may fall further. A single hop may be undone, so these aren't the activation energies of diffusion. Climbing-image nudged elastic bands (NEBs) ran towards the likeliest neighbouring minima. A saddle was sought at each hump, and any that converged was relaxed down both sides, until saddles, or NEBs with no hump, joined the two ends, or a few rounds had run. The lowest hops found are given, with each sort of end in turn. Rates are from harmonic transition-state theory with quantum modes and no thermal expansion, times Skodje and Truhlar's tunnelling factor for a parabolic barrier. A prefactor is one saddle's rate divided by exp(−barrier/kT), so it includes the zero-point energy, which the barrier leaves out. Every method's rate has r²SCAN's prefactor, in which any other mode within 15 cm⁻¹ of zero counts as 15. The modes are the whole cell's, at the lower cutoff. Structures and charges are r²SCAN's. A way that was still unjoined after a few rounds of NEBs was dropped, unless those put it under every joined hop, in which case more were run. In, Ga and Zn count as bonded to O, F or N within 2.65, 2.35 and 2.5 Å, and to Cl within 0.35 more. Two anions are bonded within 2.1 Å, or 2.3 with Cl. A metal's count of O leaves out an added O₂. Its bond to O is broken or made if it passes that length by 0.15 Å on both sides.", "film's_making": "The film is modelled by 7 cubic, periodic and stoichiometric cells of 177 atoms, with no surface and no hydrogen of their own. A learned potential cooled each from a melt, at 30 K/ps from 1,900 to 700 K, at no pressure. Most compositions were cooled more slowly, but those like this one then tend to crystallise. 1 more of this film's cells was dropped for beginning to crystallise. r²SCAN relaxed the cells to zero pressure, though a cube keeps a shear stress of about 1 GPa, and aged them: it put a vacancy (neutral, and +2) or a proton at each O, or a hydride beside each metal atom, relaxed, undid that and relaxed again, and kept any form that was over 0.04 eV lower with no O–O or metal–metal bond. A wider search can still find lower ones. A sputtered or ALD film isn't made so, and its structure may differ.", "known_errors": "At 14 sites of seven such defects in two compositions, r²SCAN's search was repeated with about twice the starts and paths. Two, of F and Cl in an O's place, found lower starts and hadn't ended. Of the others' 14 lowest barriers, eight stayed within 0.05 eV, and six fell, by 3 to 23%, so a lower hop is often missed. Converged again in cells four times as large, in r²SCAN at the lower cutoff, 13 barriers moved by 0.06 eV (root mean square; 4% of their mean), and one of them by about 20%. Another, which moves 26 atoms, didn't converge there. At the same structures, 94 r²SCAN barriers, none of them O₂'s, differed in VASP by 0.05 eV (root mean square; 4% of their mean), and the oxide ion's by 9%. Against the RPA at the same structures, 131 barriers of F, Cl, N₂ and the oxide ion differed by 8% in r²SCAN, 4% in HSE06, 5% in DD-PBE0 and 14% in HISS (root mean squares, over their mean of 1.3 eV). But 31 of a peroxide were on average 5% under the RPA's in r²SCAN, and 28% over it in HSE06, 33% in DD-PBE0 and 55% in HISS. These defects' prefactors weren't tested, and nor was the harmonic approximation.", "lab_check": "We know of no measured barrier or rate that is surely this defect's, so these values are unchecked.", "cell": {"atoms": "In60 Ga6 Zn6 O105", "side_Å": 13.36, "film's_density_g/cm³": 6.57}, "site": "cell 4, site 117, an O that was chosen at random, apart from its cell's others", "charges": [{"charge": "−2", "start": {"it_is": "an oxide ion", "its_anions": [{"atom": "O", "its_metals_(and_how_many_O_each_has)": "In at 2.09 Å (6 O), In at 2.14 Å (6 O), In at 2.20 Å (5 O)", "Bader_charge_e": -1.27}]}, "other_charges'_lowest_forms,_with_electrons_at_the_conduction_edge": {"0": {"away_Å": 6.0, "over_this_start,_with_that_move_but_no_barrier_eV": {"r²SCAN": 1.07, "HSE06": 1.29, "DD-PBE0": 1.9, "HISS": 2.17, "HSE06, relaxed": 1.36}}, "−1": {"away_Å": 8.6, "over_this_start,_with_that_move_but_no_barrier_eV": {"r²SCAN": 0.42, "HSE06": 0.65, "DD-PBE0": 0.95, "HISS": 1.0, "HSE06, relaxed": 0.7}}}, "search": "22 relaxations at neighbouring places, 16 NEBs and 20 saddles, some of which may be the same", "hops": [{"hop": "the spare oxide ion moves on", "the_spare's_place_moves,_whichever_O_takes_it,_by_Å": 3.67, "saddles_on_the_way": 1, "film's_change": {"furthest_move": "O by 1.66 Å", "move_over_0.5_Å": "5 O", "bonds_broken": "3 In–O", "bonds_made": "3 In–O"}, "saddle": {"its_unstable_mode_moves_most": "O", "moving_O's_metals": "In at 2.06 Å (6 O), In at 2.09 Å (6 O)", "atoms_within_3.5_Å_of_the_moving_O_xyz": "O 0.00 0.00 0.00; In -1.04 -1.60 -0.76; In 0.44 0.98 1.79; O 1.58 -0.82 2.05; O 0.01 2.04 -2.01; In 2.84 -0.49 0.43; O 0.16 -1.37 -2.64; O -2.21 -0.26 -2.08; O 0.64 3.01 0.82; Ga -0.42 3.19 -0.66; O -1.59 1.25 2.61; O 2.74 1.42 1.31; O 2.97 -0.14 -1.65; In -0.59 0.51 -3.33; O -2.62 -2.19 0.61; In -3.13 1.19 -0.99", "imaginary_wavenumber_cm⁻¹": 110}, "end": {"it_is": "an oxide ion", "its_anions": [{"atom": "O", "its_metals_(and_how_many_O_each_has)": "In at 2.04 Å (6 O), In at 2.14 Å (6 O), In at 2.16 Å (6 O)", "Bader_charge_e": -1.28}]}, "end_over_the_start_eV": {"r²SCAN": 1.1, "HSE06": 1.0, "DD-PBE0": 1.01, "HISS": 0.91, "HSE06, relaxed": 1.03}, "barrier_eV": {"r²SCAN": 1.28, "HSE06": 1.21, "DD-PBE0": 1.21, "HISS": 1.12, "HSE06, relaxed": 1.23}, "barrier's_range_across_methods": {"eV": 0.16, "percent_of_their_mean": 14}, "zero-point_change_eV": 0.03, "rates": {"100 °C": {"prefactor_THz": 0.36, "log10_of_the_rate_per_second": {"HSE06": -4.7, "DD-PBE0": -4.8, "HISS": -3.6, "HSE06, relaxed": -5.0}, "range_in_decades": 1.4}, "250 °C": {"prefactor_THz": 0.44, "log10_of_the_rate_per_second": {"HSE06": 0.0, "DD-PBE0": 0.0, "HISS": 0.9, "HSE06, relaxed": -0.2}, "range_in_decades": 1.0}, "400 °C": {"prefactor_THz": 0.48, "log10_of_the_rate_per_second": {"HSE06": 2.6, "DD-PBE0": 2.6, "HISS": 3.3, "HSE06, relaxed": 2.5}, "range_in_decades": 0.8}}, "notes": ["At the saddle, in r²SCAN, the highest filled level lies over the conduction edge or within 0.3 eV of it, so in a larger cell the band may take its electrons."]}, {"hop": "the spare oxide ion moves on", "the_spare's_place_moves,_whichever_O_takes_it,_by_Å": 4.35, "saddles_on_the_way": 1, "film's_change": {"furthest_move": "O by 3.09 Å", "move_over_0.5_Å": "4 O and 2 In", "bonds_broken": "7 In–O and 1 Ga–O", "bonds_made": "4 In–O and 1 Ga–O"}, "saddle": {"its_unstable_mode_moves_most": "O", "moving_O's_metals": "In at 2.10 Å (5 O), In at 2.13 Å (5 O), In at 2.18 Å (5 O)", "atoms_within_3.5_Å_of_the_moving_O_xyz": "O 0.00 0.00 0.00; In 0.21 -0.40 2.05; In -0.17 -2.04 -0.59; In -0.37 2.09 -0.52; Ga 2.39 -0.31 -0.26; O 1.59 -1.78 0.65; O -0.60 2.09 1.55; O 0.19 1.34 -2.41; O 2.58 1.49 -0.84; O -1.30 -1.98 -2.33; O -1.45 -2.92 0.78", "imaginary_wavenumber_cm⁻¹": 112}, "end": {"it_is": "an oxide ion", "its_anions": [{"atom": "O", "its_metals_(and_how_many_O_each_has)": "In at 2.11 Å (5 O), In at 2.13 Å (5 O), In at 2.25 Å (6 O)", "Bader_charge_e": -1.24}]}, "end_over_the_start_eV": {"r²SCAN": 0.55, "HSE06": 0.45, "DD-PBE0": 0.45, "HISS": 0.38, "HSE06, relaxed": 0.45}, "barrier_eV": {"r²SCAN": 1.37, "HSE06": 1.33, "DD-PBE0": 1.34, "HISS": 1.42, "HSE06, relaxed": 1.3}, "barrier's_range_across_methods": {"eV": 0.11, "percent_of_their_mean": 8}, "zero-point_change_eV": -0.01, "rates": {"100 °C": {"prefactor_THz": 17.0, "log10_of_the_rate_per_second": {"r²SCAN": -5.3, "HSE06": -4.7, "DD-PBE0": -4.8, "HISS": -5.9, "HSE06, relaxed": -4.4}, "range_in_decades": 1.5}, "250 °C": {"prefactor_THz": 18.0, "log10_of_the_rate_per_second": {"r²SCAN": 0.0, "HSE06": 0.4, "DD-PBE0": 0.4, "HISS": -0.4, "HSE06, relaxed": 0.7}, "range_in_decades": 1.1}, "400 °C": {"prefactor_THz": 18.0, "log10_of_the_rate_per_second": {"r²SCAN": 3.0, "HSE06": 3.3, "DD-PBE0": 3.3, "HISS": 2.7, "HSE06, relaxed": 3.5}, "range_in_decades": 0.8}}}], "barriers_of_the_other_hops_that_were_found,_in_r²SCAN_at_the_lower_cutoff_eV": [1.56, 1.57, 1.59, 2.01], "notes": ["In r²SCAN, HSE06, DD-PBE0, HISS and relaxed HSE06, another charge's lowest form lies under the top of every hop that was found, so it may sooner change its charge. Doing so in place may take more."]}, {"charge": "0", "start": {"it_is": "a peroxide ion", "bonds": ["O–O at 1.521 Å"], "its_anions": [{"atom": "O", "its_metals_(and_how_many_O_each_has)": "In at 2.29 Å (6 O), In at 2.37 Å (7 O)", "Bader_charge_e": -0.67}, {"atom": "O", "its_metals_(and_how_many_O_each_has)": "Zn at 2.07 Å (4 O), In at 2.18 Å (5 O), In at 2.30 Å (7 O)", "Bader_charge_e": -0.75}]}, "other_charges'_lowest_forms,_with_electrons_at_the_conduction_edge": {"−1": {"away_Å": 2.7, "over_this_start,_with_that_move_but_no_barrier_eV": {"r²SCAN": -0.65, "HSE06": -0.64, "DD-PBE0": -0.95, "HISS": -1.17, "HSE06, relaxed": -0.67}}, "−2": {"away_Å": 6.0, "over_this_start,_with_that_move_but_no_barrier_eV": {"r²SCAN": -1.07, "HSE06": -1.29, "DD-PBE0": -1.9, "HISS": -2.17, "HSE06, relaxed": -1.36}}}, "search": "36 relaxations at neighbouring places, 16 NEBs and 21 saddles, some of which may be the same", "hops": [{"hop": "the O–O bond passes to another pair of O", "saddles_on_the_way": 1, "film's_change": {"furthest_move": "O by 1.51 Å", "move_over_0.5_Å": "2 O", "bonds_broken": "1 In–O", "bonds_made": "1 In–O"}, "saddle": {"its_unstable_mode_moves_most": "O", "bonds": ["O–O at 1.908 Å", "O–O at 1.997 Å"], "its_anions": [{"atom": "O", "its_metals_(and_how_many_O_each_has)": "In at 2.14 Å (6 O), In at 2.15 Å (5 O), In at 2.18 Å (5 O)", "Bader_charge_e": -1.02}, {"atom": "O", "its_metals_(and_how_many_O_each_has)": "In at 2.36 Å (6 O)", "Bader_charge_e": -0.61}, {"atom": "O", "its_metals_(and_how_many_O_each_has)": "Zn at 1.98 Å (4 O), In at 2.07 Å (4 O), In at 2.14 Å (6 O)", "Bader_charge_e": -1.06}], "moving_O's_metals": "In at 2.36 Å (6 O)", "atoms_within_3.5_Å_of_the_moving_O_xyz": "O 0.00 0.00 0.00; O -1.53 0.10 -1.13; O 1.12 0.58 1.55; In 1.82 0.02 -1.51; In -0.98 2.20 -1.14; O 1.17 2.16 -1.04; Zn -0.52 0.43 2.65; In 1.87 -1.38 1.99; O -1.13 2.71 0.90; In 1.62 2.50 0.95; O 0.45 0.26 -3.09; In -3.09 -0.66 0.12; O -2.40 0.05 2.11; O 3.08 -1.00 0.09; O 1.29 -2.93 0.56; In -1.33 -0.82 -3.06; In -0.59 -3.39 -0.21", "imaginary_wavenumber_cm⁻¹": 375}, "end": {"it_is": "a peroxide ion", "bonds": ["O–O at 1.513 Å"], "its_anions": [{"atom": "O", "its_metals_(and_how_many_O_each_has)": "In at 2.35 Å (6 O), In at 2.43 Å (6 O)", "Bader_charge_e": -0.68}, {"atom": "O", "its_metals_(and_how_many_O_each_has)": "In at 2.25 Å (6 O), In at 2.25 Å (5 O), In at 2.34 Å (5 O)", "Bader_charge_e": -0.75}]}, "end_over_the_start_eV": {"r²SCAN": -0.32, "HSE06": -0.34, "DD-PBE0": -0.34, "HISS": -0.39, "HSE06, relaxed": -0.33}, "barrier_eV": {"r²SCAN": 0.86, "HSE06": 1.19, "DD-PBE0": 1.2, "HISS": 1.46, "HSE06, relaxed": 1.19}, "barrier's_range_across_methods": {"eV": 0.6, "percent_of_their_mean": 51}, "zero-point_change_eV": -0.03, "rates": {"100 °C": {"prefactor_THz": 10.0, "log10_of_the_rate_per_second": {"r²SCAN": 1.4, "HSE06": -3.1, "DD-PBE0": -3.2, "HISS": -6.7, "HSE06, relaxed": -3.1}, "range_in_decades": 8.1}, "250 °C": {"prefactor_THz": 8.6, "log10_of_the_rate_per_second": {"r²SCAN": 4.6, "HSE06": 1.5, "DD-PBE0": 1.4, "HISS": -1.1, "HSE06, relaxed": 1.4}, "range_in_decades": 5.8}, "400 °C": {"prefactor_THz": 8.0, "log10_of_the_rate_per_second": {"r²SCAN": 6.4, "HSE06": 4.0, "DD-PBE0": 3.9, "HISS": 2.0, "HSE06, relaxed": 4.0}, "range_in_decades": 4.5}}}], "barriers_of_the_other_hops_that_were_found,_in_r²SCAN_at_the_lower_cutoff_eV": [0.95, 1.1, 1.45, 1.65, 1.72, 2.34], "notes": ["r²SCAN's search also met a minimum 0.32 eV under the start, with the defect 2.6 Å away and 2 of the atoms moved by over 0.5 Å.", "In r²SCAN, HSE06, DD-PBE0, HISS and relaxed HSE06, another charge's lowest form lies under the top of every hop that was found, so it may sooner change its charge in a film that has free electrons. Doing so in place may take more."]}], "note_on_the_runs": "A run of rough relaxations has up to four, with the time of all and the steps of the longest.", "run_times": ["rough r²SCAN relaxations of a search, in our DFT code, 15 runs (178 atoms): 341 to 1,709 s each on 4 vCPUs (AMD EPYC, Intel Xeon).", "rough r²SCAN bands, with their saddles and descents, in our DFT code, 32 runs (178 atoms): 225 to 8,505 s each on 4 vCPUs (AMD EPYC, Intel Xeon).", "r²SCAN saddle search and single point, in our DFT code, 3 runs (178 atoms): 837 to 1,123 s each on 8 vCPUs (Intel Xeon).", "single points in HSE06, DD-PBE0, HISS, with the search for lower states, in our DFT code, 6 runs (178 atoms): 40 to 62 s each on one H100.", "HSE06 saddle search and single point, in our DFT code, 3 runs (178 atoms): 35 to 40 s each on one H100.", "r²SCAN relaxation and single point, in our DFT code, 3 runs (178 atoms): 331 to 612 s each on 8 vCPUs (AMD EPYC, Intel Xeon).", "HSE06 relaxation and single point, in our DFT code, 3 runs (178 atoms): 24 to 48 s each on one H100.", "the whole cell's rough r²SCAN force constants, by finite differences, in our DFT code, 5 runs (178 atoms): 239 to 261 s each on one H100."]}